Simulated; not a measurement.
{"material": "Fm-3m Rh₂P(111) on P6₃/mmc CaIn₂P₂(0001)", "family": "metals on semiconductors and insulators", "design": {"substrate": "CaIn2P2", "film": "Rh2P", "fit": 1}, "method": "One abrupt interface between two stoichiometric slabs in vacuum, at 0 K, with the film strained to the substrate. Indices are on the axes of each space group's standard setting. Each crystal was relaxed beforehand in r²SCAN+rVV10 in VASP. The learned potential PET-MAD ranked its faces and endings, and with D3 chose the arrangement, and but for magnetic metals and some other magnets set the film's thinning and inner displacements and each slab's far face, which DFT holds as they are. r²SCAN+rVV10 in our DFT code (PAW, 480 eV, dipole correction) relaxed up to 6 Å on each side of the interface, and the same atoms of each slab alone, for up to three pairs of endings. The values are those of the pair with the highest work of separation less the cost of its two cuts, which is the potential's less what the bare slabs gain in DFT. Band edges are those of the unstrained bulk crystals in HSE06, plus any spin–orbit shift from r²SCAN in VASP, lined up by the atoms' potentials in each slab's middle, and followed to the interface along any field there.", "check_against_measurements": {"summary": "The barriers were compared with published measurements on 249 pairs, whatever face was measured and with a pair's two barriers related by its measured gap, and were 0.45 eV off for electrons and 0.53 for holes (root mean square), with the largest misses on wide gaps. Their differences between two substrates under one metal beat predicting none, though for electrons only narrowly without the gaps of over 5 eV, but those between two metals on one substrate didn't: they were 0.44 eV off against 0.38, though 70% of those measured at 0.2 eV or more had the right sign. The works were compared with those of 62 pairs, mostly from liquid drops on ceramics or glass and then raised by 28% (the median by which the solid metals' calculated surface energies exceed their liquids' measured surface tensions), and were 0.76 J/m² too high on average, most of all on nitrides, SiC and diamond, and their differences were worse than predicting none (1.04 against 0.54 J/m²). The dipole is unchecked. Where two metals' barriers were calculated to differ by 0.65 eV or more, the measured difference was typically a third of that, so a ranking of metals is the calculation's, and may not hold in real contacts. The 25 electron barriers that were calculated at 0.6 eV or less, with 1.5 eV or more for holes, were 0.5 eV too low on average. About a fifth of the library was added after this comparison: most of its magnets, ordered alloys and semimetals, every crystal of over 24 atoms, and those with Pr, Nd or a noble gas. Eleven electron barriers with those metals, seven of them Cr's, were then 0.77 eV off, or 0.43 without Cr on BN, which was 2.2 eV too low. Three more were stopped unfinished.", "properties": {"electron barrier": {"bar": "missed, with an error in a change of substrate of 0.63 eV, against a bar of 0.40 and 1.31 for predicting no change", "least_change_taken_as_resolved": "0.65 eV"}, "hole barrier": {"bar": "missed, with an error in a change of substrate of 0.80 eV, against a bar of 0.40 and 1.71 for predicting no change", "least_change_taken_as_resolved": "0.8 eV"}}, "failed": {"a barrier's change between two metals on one substrate": "an error of 0.44 eV, against a bar of 0.40 and 0.38 for predicting no change", "work of separation": "an error in a change of 1.04 J/m², against a bar of 0.45 and 0.54 for predicting no change"}}, "known_limit": "Against measurements of liquid metals on crystals with a gap, this method's works of separation did worse than predicting no change. They are those of ideal, clean faces, and can be many times the measured ones, above all on diamond, SiC and nitrides.", "warnings": ["Nothing tests how far the two crystals would react in time, or whether this interface could be grown. Other faces, endings or oxygen contents can give very different values."], "caution": "Some of these results are doubtful; see the notes after them.", "substrate": {"formula": "CaIn2P2", "space_group": "P6_3/mmc", "lattice_lengths_A": [4.036, 4.036, 17.422], "face": "(0001)", "cells_in_the_ending": 1, "outer_planes_before_relaxing": "In, P at 1.2 Å, Ca at 3.0 Å", "on_the_relaxed_bare_face": "each element's outermost atom lies at a depth of 0.0 Å for In, 1.2 Å for P and 3.0 Å for Ca", "hse06_gap_eV": 1.14, "r2scan_rvv10_gap_without_spin_orbit_coupling_eV": 0.86, "spin_orbit_coupling_included": true, "bare_ionisation_energy_eV": 4.44, "bare_electron_affinity_eV": 3.3}, "film": {"formula": "Rh2P", "space_group": "Fm-3m", "lattice_lengths_A": [5.498, 5.498, 5.498], "face": "(111)", "cells_in_the_ending": 1, "outer_planes_before_relaxing": "Rh, P at 0.8 Å, Rh at 1.6 Å", "on_the_relaxed_bare_face": "each element's outermost atom lies at a depth of 0.0 Å for Rh and 0.6 Å for P", "note": "The lattice lengths are the unstrained crystal's, and the bare levels the strained film's.", "bare_work_function_eV": 4.78}, "fit": "1 cell of Rh₂P(111) on 1 of CaIn₂P₂(0001), with [1-10] along [11-20], in 14.1 Å² and 27 atoms; the film is strained by +3.8% and +3.8% in the plane and −4.0% along its normal", "values": {"electron_barrier_eV": 0.79, "hole_barrier_eV": 0.35, "work_of_separation_J_per_m2": 2.89, "shortest_distance_across_A": 2.6, "interface_dipole_eV": 0.69}, "standard_errors": {"electron_barrier_eV": 0.05, "hole_barrier_eV": 0.05, "interface_dipole_eV": 0.05}, "definitions": {"electron_barrier_eV": "The substrate's conduction edge less the Fermi level.", "hole_barrier_eV": "The Fermi level less the substrate's valence edge.", "work_of_separation_J_per_m2": "The energy to part the interface into two relaxed slabs, with the film still strained.", "shortest_distance_across_A": "The shortest distance between an atom of the substrate and one of the film.", "interface_dipole_eV": "How far joining raises the film's levels against the substrate's, from where a common vacuum level puts them.", "standard_errors": "Rough allowances for tied endings, a field in a slab, charge in r²SCAN's bands or a semimetal's gap on the k-mesh. They aren't statistical, and leave out the method's own error."}, "search": ["the learned potential PET-MAD, with D3's dispersion, relaxed 32 placings, and has a work of separation of 2.91 J/m² for this one", "CaIn₂P₂ ends, before relaxing and in one cell of its face, in In, P at 1.2 Å, Ca at 3.0 Å", "Rh₂P ends, before relaxing and in one cell of its face, in Rh, P at 0.8 Å, Rh at 1.6 Å"], "other_endings": [], "bonding": "shortest distance across 2.60 Å (Rh–P, the film's atom first); contacts within 1.17 times their covalent radii and 0.7 Å of both atoms' shortest: Rh–P 7.1 per nm² at 2.60 Å, Rh–In 28.4 per nm² at 2.74–3.04 Å", "structure": {"cell_A": [[4.036, 0.0, 0.0], [-2.018, 3.495, 0.0], [0.0, 0.0, 50.4]], "symbols": "In P Ca P In In P Ca P In In P Ca P In Rh P Rh Rh P Rh Rh P Rh Rh P Rh", "substrate_atoms": 15, "positions_from_the_learned_potential_A": [[2.02, 1.16, 7.5], [0.0, 2.33, 8.75], [0.0, 0.0, 10.48], [2.02, 1.16, 12.3], [0.0, 2.33, 13.47], [0.0, 2.33, 16.25], [2.02, 1.16, 17.43], [0.0, 0.0, 19.22], [0.0, 2.33, 21.01], [2.02, 1.16, 22.19], [2.02, 1.16, 24.96], [0.0, 2.33, 26.14], [2.02, 3.49, 27.91], [2.02, 1.16, 29.69], [0.0, 2.33, 30.85], [0.02, 2.33, 42.9], [-2.01, 3.49, 42.28], [2.03, 1.16, 41.5], [0.01, 0.0, 39.96], [2.03, 1.17, 39.22], [0.01, 2.33, 38.48], [2.03, 1.17, 36.92], [0.01, 2.33, 36.19], [0.01, 0.0, 35.46], [0.01, 2.33, 33.88], [0.0, 0.0, 33.19], [2.03, 1.17, 32.34]], "relaxed_positions_A": [[2.02, 1.16, 7.5], [0.0, 2.33, 8.75], [0.0, 0.0, 10.48], [2.02, 1.16, 12.3], [0.0, 2.33, 13.47], [0.0, 2.33, 16.25], [2.02, 1.16, 17.43], [0.0, 0.0, 19.22], [0.0, 2.33, 21.01], [2.02, 1.16, 22.19], [2.02, 1.16, 24.96], [0.0, 2.33, 26.14], [2.02, 3.5, 27.91], [2.02, 1.17, 29.67], [0.0, 2.33, 30.83], [0.0, 2.33, 42.9], [-2.02, 3.5, 42.28], [2.02, 1.17, 41.5], [0.0, 0.0, 39.96], [2.02, 1.17, 39.22], [0.0, 2.33, 38.48], [2.02, 1.17, 36.93], [0.0, 2.33, 36.19], [0.0, 0.0, 35.46], [0.0, 2.33, 33.87], [0.0, 0.0, 33.2], [2.02, 1.17, 32.28]], "largest_force_eV_per_A": 0.012}, "notes_on_the_results": {"warnings": ["The slab of CaIn₂P₂ carries a field, by which its levels are put 0.34 eV lower at the interface than in its middle. The values are less sure for that.", "Alone, the slab of CaIn₂P₂ has states deep in its gap, as a face that isn't fully reconstructed does. Its bare levels, the dipole and the work may therefore be far from a real surface's, and so may the line-up where the crystals hardly bond."]}, "run_times": ["structure search with the learned potential PET-MAD and D3 (27 atoms): 117 s on 16 vCPUs (Intel Xeon).", "r²SCAN+rVV10 potentials and edges of a bulk crystal in our DFT code (10 atoms): 14 s on 16 vCPUs (Intel Xeon).", "HSE06 band edges of a bulk crystal in our DFT code (10 atoms): 13 s on 16 vCPUs (Intel Xeon).", "r²SCAN+rVV10 relaxation of a slab in our DFT code, 3 runs (12 to 27 atoms): 27 to 148 s each on 16 vCPUs (Intel Xeon).", "r²SCAN+rVV10 single point of a slab in our DFT code, 3 runs (12 to 27 atoms): 17 to 130 s each on 16 vCPUs (AMD EPYC, Intel Xeon)."]}